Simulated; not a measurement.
{"material": "P6₃/mmc Os(0001) on I4/mmm K₂HgO₂(110)", "family": "metals on semiconductors and insulators", "design": {"substrate": "K2HgO2", "film": "Os", "fit": 1}, "method": "One abrupt interface between two stoichiometric slabs in vacuum, at 0 K, with the film strained to the substrate. Indices are on the axes of each space group's standard setting. Each crystal was relaxed beforehand in r²SCAN+rVV10 in VASP. The learned potential PET-MAD ranked its faces and endings, and with D3 chose the arrangement, and but for magnetic metals and some other magnets set the film's thinning and inner displacements and each slab's far face, which DFT holds as they are. r²SCAN+rVV10 in our DFT code (PAW, 480 eV, dipole correction) relaxed up to 6 Å on each side of the interface, and the same atoms of each slab alone, for up to three pairs of endings. The values are those of the pair with the highest work of separation less the cost of its two cuts, which is the potential's less what the bare slabs gain in DFT. Band edges are those of the unstrained bulk crystals in HSE06, plus any spin–orbit shift from r²SCAN in VASP, lined up by the atoms' potentials in each slab's middle, and followed to the interface along any field there.", "check_against_measurements": {"summary": "The barriers were compared with published measurements on 249 pairs, whatever face was measured and with a pair's two barriers related by its measured gap, and were 0.45 eV off for electrons and 0.53 for holes (root mean square), with the largest misses on wide gaps. Their differences between two substrates under one metal beat predicting none, though for electrons only narrowly without the gaps of over 5 eV, but those between two metals on one substrate didn't: they were 0.44 eV off against 0.38, though 70% of those measured at 0.2 eV or more had the right sign. The works were compared with those of 62 pairs, mostly from liquid drops on ceramics or glass and then raised by 28% (the median by which the solid metals' calculated surface energies exceed their liquids' measured surface tensions), and were 0.76 J/m² too high on average, most of all on nitrides, SiC and diamond, and their differences were worse than predicting none (1.04 against 0.54 J/m²). The dipole is unchecked. Where two metals' barriers were calculated to differ by 0.65 eV or more, the measured difference was typically a third of that, so a ranking of metals is the calculation's, and may not hold in real contacts. The 25 electron barriers that were calculated at 0.6 eV or less, with 1.5 eV or more for holes, were 0.5 eV too low on average. About a fifth of the library was added after this comparison: most of its magnets, ordered alloys and semimetals, every crystal of over 24 atoms, and those with Pr, Nd or a noble gas. Eleven electron barriers with those metals, seven of them Cr's, were then 0.77 eV off, or 0.43 without Cr on BN, which was 2.2 eV too low. Three more were stopped unfinished.", "properties": {"electron barrier": {"bar": "missed, with an error in a change of substrate of 0.63 eV, against a bar of 0.40 and 1.31 for predicting no change", "least_change_taken_as_resolved": "0.65 eV"}, "hole barrier": {"bar": "missed, with an error in a change of substrate of 0.80 eV, against a bar of 0.40 and 1.71 for predicting no change", "least_change_taken_as_resolved": "0.8 eV"}}, "failed": {"a barrier's change between two metals on one substrate": "an error of 0.44 eV, against a bar of 0.40 and 0.38 for predicting no change", "work of separation": "an error in a change of 1.04 J/m², against a bar of 0.45 and 0.54 for predicting no change"}}, "known_limit": "Against measurements of liquid metals on crystals with a gap, this method's works of separation did worse than predicting no change. They are those of ideal, clean faces, and can be many times the measured ones, above all on diamond, SiC and nitrides. Our DFT code often warns that a k-mesh, which is shifted off Γ, lacks the crystal's symmetry. For 107 bulk crystals with that warning, the HSE06 gaps were within 0.1 eV of VASP's. Its effect on the slabs is untested.", "warnings": ["Nothing tests how far the two crystals would react in time, or whether this interface could be grown. Other faces, endings or oxygen contents can give very different values."], "caution": "Some of these results are doubtful; see the notes after them.", "substrate": {"formula": "K2HgO2", "space_group": "I4/mmm", "lattice_lengths_A": [3.856, 3.856, 13.988], "face": "(110)", "cells_in_the_ending": 1, "outer_planes_before_relaxing": "K₂HgO₂, K₂HgO₂ at 2.7 Å", "on_the_relaxed_bare_face": "each element's outermost atom lies at a depth of 0.0 Å for K, 0.0 Å for Hg and 0.0 Å for O", "hse06_gap_eV": 3.29, "r2scan_rvv10_gap_without_spin_orbit_coupling_eV": 2.36, "spin_orbit_coupling_included": true, "bare_ionisation_energy_eV": 5.09, "bare_electron_affinity_eV": 1.8}, "film": {"formula": "Os", "space_group": "P6_3/mmc", "lattice_lengths_A": [2.728, 2.728, 4.315], "face": "(0001)", "cells_in_the_ending": 1, "outer_planes_before_relaxing": "Os, Os at 2.2 Å", "note": "The lattice lengths are the unstrained crystal's, and the bare levels the strained film's.", "bare_work_function_eV": 5.49}, "fit": "12 cells of Os(0001) on 2 of K₂HgO₂(110), with [11-20] along [1-10], in 76.3 Å² and 142 atoms; the film is strained by −0.1% and −1.3% in the plane and +0.5% along its normal", "values": {"electron_barrier_eV": 0.44, "hole_barrier_eV": 2.85, "work_of_separation_J_per_m2": 1.73, "shortest_distance_across_A": 1.86, "interface_dipole_eV": 3.25}, "standard_errors": {}, "definitions": {"electron_barrier_eV": "The substrate's conduction edge less the Fermi level.", "hole_barrier_eV": "The Fermi level less the substrate's valence edge.", "work_of_separation_J_per_m2": "The energy to part the interface into two relaxed slabs, with the film still strained.", "shortest_distance_across_A": "The shortest distance between an atom of the substrate and one of the film.", "interface_dipole_eV": "How far joining raises the film's levels against the substrate's, from where a common vacuum level puts them."}, "search": ["the learned potential PET-MAD, with D3's dispersion, relaxed 32 placings, and has a work of separation of 1.77 J/m² for this one", "K₂HgO₂ ends, before relaxing and in one cell of its face, in K₂HgO₂, K₂HgO₂ at 2.7 Å", "Os ends, before relaxing and in one cell of its face, in Os, Os at 2.2 Å"], "other_endings": [], "bonding": "shortest distance across 1.86 Å (Os–O, the film's atom first); contacts within 1.17 times their covalent radii and 0.7 Å of both atoms' shortest: Os–O 10.5 per nm² at 1.86–2.15 Å, Os–Hg 2.6 per nm² at 2.85 Å, Os–K 2.6 per nm² at 3.68 Å", "structure": {"cell_A": [[5.453, 0.0, 0.0], [0.0, 13.988, 0.0], [0.0, 0.0, 43.2]], "symbols": "K K Hg O O K K Hg O O K K Hg O O K K Hg O O K K Hg O O K K Hg O O K K Hg O O K K Hg O O K K Hg O O K K Hg O O K K Hg O O K K Hg O O K K Hg O O K K Hg O O Os Os Os Os Os Os Os Os Os Os Os Os Os Os Os Os Os Os Os Os Os Os Os Os Os Os Os Os Os Os Os Os Os Os Os Os Os Os Os Os Os Os Os Os Os Os Os Os Os Os Os Os Os Os Os Os Os Os Os Os Os Os Os Os Os Os Os Os Os Os Os Os", "substrate_atoms": 70, "positions_from_the_learned_potential_A": [[0.0, 4.57, 6.5], [2.73, 2.41, 6.5], [0.0, 13.99, 6.53], [5.45, 1.97, 6.54], [2.73, 5.02, 6.54], [2.73, 4.6, 9.26], [5.45, 2.39, 9.26], [2.73, 0.0, 9.22], [2.72, 1.97, 9.22], [0.0, 5.02, 9.22], [0.0, 4.62, 11.98], [2.73, 2.38, 11.98], [0.0, 0.0, 11.98], [0.0, 1.99, 11.98], [2.73, 5.01, 11.98], [2.73, 4.62, 14.71], [0.0, 2.38, 14.71], [2.73, 0.0, 14.71], [2.73, 1.99, 14.71], [5.45, 5.01, 14.71], [0.0, 4.62, 17.43], [2.73, 2.38, 17.43], [0.0, 0.0, 17.43], [0.0, 1.99, 17.43], [2.73, 5.01, 17.43], [2.72, 4.65, 20.07], [0.05, 2.32, 20.1], [2.75, 13.98, 20.23], [2.77, 1.98, 20.25], [5.44, 4.99, 20.25], [5.43, 4.92, 22.91], [2.97, 2.07, 22.91], [0.18, 13.96, 23.31], [0.66, 2.69, 23.91], [3.43, 4.12, 24.5], [2.73, 11.57, 6.5], [0.0, 9.41, 6.5], [2.73, 6.99, 6.53], [2.72, 8.96, 6.54], [0.0, 12.01, 6.54], [0.0, 11.6, 9.26], [2.73, 9.39, 9.26], [0.0, 6.99, 9.22], [5.45, 8.97, 9.22], [2.73, 12.01, 9.22], [2.73, 11.61, 11.98], [5.45, 9.37, 11.98], [2.73, 6.99, 11.98], [2.73, 8.98, 11.98], [5.45, 12.0, 11.98], [5.45, 11.61, 14.71], [2.73, 9.37, 14.71], [5.45, 6.99, 14.71], [0.0, 8.98, 14.71], [2.73, 12.0, 14.71], [2.73, 11.61, 17.43], [5.45, 9.37, 17.43], [2.73, 6.99, 17.43], [2.73, 8.98, 17.43], [5.45, 12.0, 17.43], [0.01, 11.65, 20.07], [2.68, 9.32, 20.1], [5.43, 6.99, 20.23], [5.41, 8.98, 20.25], [2.74, 11.99, 20.25], [2.76, 11.9, 22.9], [5.25, 9.08, 22.9], [2.57, 6.98, 23.3], [2.09, 9.67, 23.91], [4.76, 11.12, 24.5], [0.69, 1.04, 36.7], [4.78, 0.27, 34.6], [0.69, 1.04, 32.41], [4.78, 0.27, 30.26], [0.69, 1.06, 28.04], [4.73, 0.29, 25.97], [2.06, 3.37, 36.7], [0.69, 2.6, 34.6], [2.05, 3.37, 32.41], [0.69, 2.6, 30.24], [2.03, 3.37, 28.04], [0.69, 2.6, 25.76], [3.42, 1.04, 36.7], [2.05, 0.27, 34.6], [3.42, 1.04, 32.41], [2.05, 0.28, 30.26], [3.41, 1.04, 28.09], [2.08, 0.24, 25.98], [4.78, 3.37, 36.7], [3.42, 2.6, 34.6], [4.78, 3.37, 32.41], [3.41, 2.61, 30.25], [4.8, 3.37, 28.05], [3.42, 2.62, 25.98], [0.69, 5.7, 36.7], [4.78, 4.93, 34.6], [0.69, 5.71, 32.41], [4.78, 4.93, 30.25], [0.69, 5.71, 28.09], [4.73, 4.96, 25.99], [2.06, 8.03, 36.7], [0.69, 7.26, 34.6], [2.05, 8.04, 32.41], [0.7, 7.27, 30.26], [2.05, 8.05, 28.04], [0.67, 7.23, 25.98], [3.42, 5.7, 36.7], [2.05, 4.93, 34.6], [3.42, 5.71, 32.41], [2.05, 4.93, 30.26], [3.4, 5.72, 28.08], [2.09, 4.98, 25.95], [4.78, 8.03, 36.7], [3.42, 7.26, 34.6], [4.78, 8.04, 32.41], [3.41, 7.27, 30.26], [4.79, 8.03, 28.09], [3.47, 7.28, 25.97], [0.69, 10.37, 36.7], [4.78, 9.59, 34.6], [0.69, 10.37, 32.41], [4.78, 9.6, 30.25], [0.71, 10.37, 28.04], [4.79, 9.62, 25.98], [2.06, 12.7, 36.7], [0.69, 11.93, 34.6], [2.05, 12.7, 32.41], [0.69, 11.92, 30.26], [2.05, 12.71, 28.09], [0.66, 11.97, 25.95], [3.42, 10.37, 36.7], [2.05, 9.59, 34.6], [3.42, 10.37, 32.41], [2.05, 9.6, 30.24], [3.39, 10.36, 28.05], [2.05, 9.6, 25.76], [4.78, 12.7, 36.7], [3.42, 11.93, 34.6], [4.78, 12.7, 32.41], [3.42, 11.92, 30.25], [4.79, 12.71, 28.08], [3.47, 11.95, 25.99]], "relaxed_positions_A": [[0.0, 4.57, 6.5], [2.73, 2.41, 6.5], [0.0, 13.99, 6.53], [5.45, 1.97, 6.54], [2.73, 5.02, 6.54], [2.73, 4.6, 9.26], [5.45, 2.39, 9.26], [2.73, 0.0, 9.22], [2.72, 1.97, 9.22], [0.0, 5.02, 9.22], [0.0, 4.62, 11.98], [2.73, 2.38, 11.98], [0.0, 0.0, 11.98], [0.0, 1.99, 11.98], [2.73, 5.01, 11.98], [2.73, 4.62, 14.71], [0.0, 2.38, 14.71], [2.73, 0.0, 14.71], [2.73, 1.99, 14.71], [5.45, 5.01, 14.71], [0.0, 4.62, 17.43], [2.73, 2.38, 17.43], [0.0, 0.0, 17.43], [0.0, 1.99, 17.43], [2.73, 5.01, 17.43], [2.72, 4.67, 20.11], [0.05, 2.32, 20.16], [2.74, 13.98, 20.16], [2.77, 1.99, 20.17], [5.45, 5.0, 20.17], [5.45, 4.91, 22.88], [2.93, 2.08, 22.88], [0.16, 13.99, 23.25], [0.65, 2.69, 23.94], [3.42, 4.13, 24.46], [2.73, 11.57, 6.5], [0.0, 9.41, 6.5], [2.73, 6.99, 6.53], [2.72, 8.96, 6.54], [0.0, 12.01, 6.54], [0.0, 11.6, 9.26], [2.73, 9.39, 9.26], [0.0, 6.99, 9.22], [5.45, 8.97, 9.22], [2.73, 12.01, 9.22], [2.73, 11.61, 11.98], [5.45, 9.37, 11.98], [2.73, 6.99, 11.98], [2.73, 8.98, 11.98], [5.45, 12.0, 11.98], [5.45, 11.61, 14.71], [2.73, 9.37, 14.71], [5.45, 6.99, 14.71], [0.0, 8.98, 14.71], [2.73, 12.0, 14.71], [2.73, 11.61, 17.43], [5.45, 9.37, 17.43], [2.73, 6.99, 17.43], [2.73, 8.98, 17.43], [5.45, 12.0, 17.43], [0.01, 11.66, 20.11], [2.68, 9.31, 20.16], [5.44, 6.99, 20.16], [5.41, 8.98, 20.17], [2.74, 11.99, 20.17], [2.74, 11.91, 22.88], [5.26, 9.08, 22.88], [2.58, 6.99, 23.25], [2.09, 9.68, 23.94], [4.77, 11.13, 24.46], [0.69, 1.04, 36.67], [4.78, 0.27, 34.58], [0.69, 1.04, 32.39], [4.79, 0.28, 30.2], [0.69, 1.05, 28.03], [4.74, 0.29, 25.95], [2.06, 3.37, 36.67], [0.69, 2.6, 34.58], [2.05, 3.37, 32.39], [0.69, 2.6, 30.19], [2.03, 3.36, 28.04], [0.69, 2.58, 25.8], [3.42, 1.04, 36.67], [2.05, 0.27, 34.58], [3.42, 1.04, 32.39], [2.05, 0.28, 30.2], [3.41, 1.03, 28.05], [2.07, 0.24, 25.95], [4.78, 3.37, 36.67], [3.42, 2.6, 34.58], [4.78, 3.37, 32.39], [3.41, 2.61, 30.19], [4.8, 3.36, 28.05], [3.42, 2.64, 25.99], [0.69, 5.7, 36.67], [4.78, 4.93, 34.58], [0.69, 5.7, 32.39], [4.78, 4.94, 30.19], [0.69, 5.71, 28.05], [4.71, 4.94, 25.98], [2.06, 8.03, 36.67], [0.69, 7.26, 34.58], [2.05, 8.03, 32.39], [0.7, 7.27, 30.2], [2.05, 8.05, 28.03], [0.68, 7.23, 25.95], [3.42, 5.7, 36.67], [2.05, 4.93, 34.58], [3.42, 5.7, 32.39], [2.05, 4.94, 30.19], [3.41, 5.72, 28.05], [2.11, 4.95, 25.95], [4.78, 8.03, 36.67], [3.42, 7.26, 34.58], [4.78, 8.03, 32.39], [3.41, 7.27, 30.2], [4.79, 8.03, 28.05], [3.46, 7.28, 25.95], [0.69, 10.36, 36.67], [4.78, 9.59, 34.58], [0.69, 10.36, 32.39], [4.78, 9.6, 30.19], [0.71, 10.36, 28.04], [4.78, 9.64, 25.99], [2.06, 12.69, 36.67], [0.69, 11.92, 34.58], [2.05, 12.7, 32.39], [0.69, 11.93, 30.19], [2.05, 12.71, 28.05], [0.63, 11.95, 25.95], [3.42, 10.36, 36.67], [2.05, 9.59, 34.58], [3.42, 10.36, 32.39], [2.05, 9.6, 30.19], [3.39, 10.35, 28.04], [2.05, 9.57, 25.8], [4.78, 12.69, 36.67], [3.42, 11.92, 34.58], [4.78, 12.7, 32.39], [3.41, 11.93, 30.19], [4.79, 12.71, 28.05], [3.49, 11.93, 25.98]], "largest_force_eV_per_A": 0.048}, "notes_on_the_results": {"warnings": ["The joined cell has rearranged, moving an atom of O in K₂HgO₂ by 1.9 Å, and another search could end elsewhere.", "The crystals have begun to react or mix, and the values include that. These atoms have lost at least half of their shortest bonds to their own crystal, and are bonded to the other: 2 Hg of K₂HgO₂ (from O to Os) and 4 O of K₂HgO₂ (from Hg to Os)."]}, "run_times": ["structure search with the learned potential PET-MAD and D3 (142 atoms): 303 s on 16 vCPUs (AMD EPYC).", "r²SCAN+rVV10 potentials and edges of a bulk crystal in our DFT code (5 atoms): 7 s on 16 vCPUs (AMD EPYC).", "HSE06 band edges of a bulk crystal in our DFT code (5 atoms): 10 s on 16 vCPUs (AMD EPYC).", "r²SCAN+rVV10 relaxation of a slab in our DFT code, 3 runs (70 to 142 atoms): 116 to 485 s each on 16 vCPUs (AMD EPYC, Intel Xeon).", "r²SCAN+rVV10 single point of a slab in our DFT code, 3 runs (70 to 142 atoms): 43 to 286 s each on 16 vCPUs (AMD EPYC, Intel Xeon)."]}